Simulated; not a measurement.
{"property": "nucleation of a metal on a surface: a small cluster, flat against heaped", "metal": "Ti", "atoms": 3, "substrate": "monolayer MoSe₂", "series": ["Ti clusters on monolayer MoSe₂, by the number of atoms", "Clusters of 3 atoms on monolayer MoSe₂, by the metal", "Clusters of 3 Ti atoms, by the substrate"], "slab": "It's one free-standing layer. Its cell has 48 atoms.", "method": "Plane-wave PAW DFT, with a dipole correction, a 2×2 k-mesh and 0.03 eV of Gaussian smearing, from which the energies are extrapolated to none. r²SCAN+rVV10 (cutoff 450 eV) chose the structures. PBEsol (420 eV) and rev-vdW-DF2 (420 eV) relaxed those again wherever they give a value, with no wider search. Each of these has its own lattice constant. In the DFT code each final energy had a search for lower electronic states with collinear spins, which doesn't try every magnetic order. There is no spin–orbit, zero-point or thermal term, and no vibrations were calculated. The free atom is in each method's lowest state, which needn't be the real atom's.", "search": "The learned potentials PET-MAD-S v1.6.0 and PET-OMat-S v1.0.0 (with D3) and a third one relaxed 390 random, grown and altered starts, and any that split or came within 4.3 Å of its periodic image was dropped. r²SCAN+rVV10 at 450 eV on a 1×1 k-mesh shifted off Γ began to relax 19 of their low structures, and went on with 6, of which 4 had the full settings. A potential also chose some of the relaxations' steps, but every structure here ends on DFT's own forces (at most 0.06 eV/Å, or 0.08 in the other relaxed methods).", "definitions": "A cluster is heaped if an atom sits on top of others, or stands over 1.2 Å above one and clearly further from the slab, so an upright one counts. Any other is called flat, and can be tilted, puckered or even three-dimensional. Either may be a saddle. One under which a bond of the slab has parted counts apart, as reacted. Reactions, alloying and defects weren't searched for. But for their difference, the energies are of the lower of flat and heaped, and a positive binding is a gain.", "known_errors": "This method missed our own marks against measurements. In r²SCAN+rVV10, dimers' binding on metals had a median error of 47% (0.09 eV; always guessing the measured median gives 34%), too strong in 6 of 14, with the right sign in 10 of 11 changes over 0.1 eV. Lone atoms' binding, nearly all on metals, had a median error of 26% (0.53 eV; always guessing the measured median gives 15%), too strong in 21 of 26, with the right sign in 48 of 62 changes over 0.1 eV. Whether the flat cluster of six is the lower gave the observed wetting in 50 of 59 pairs, and wrongly said 'wets' in 9 and 'does not wet' in 0, while guessing that metals alone are wetted gets 50. No nitride, silica or passivated face was among these. A search of twice the effort from another seed, on 25 random pairs of this sort, ended over 0.1 eV lower for 8 of 129 structures and as much higher for 1 (by at most 1.2 eV, or 11% of that one's binding against free atoms). It found 6 forms that the first hadn't, and missed 3. With a denser mesh (and a metal one layer thicker) or a wider sheet, the binding per atom of 12 clusters of four against free atoms moved by at most 0.09 eV (2%). Heaped less flat moved by at most 0.11 eV (10% of its mean size), but for one case whose new search missed the lowest heap, by 2.0 eV.", "doubts": ["Some of these results are doubtful; see the notes after them."], "energies_eV": {"heaped less flat, for the whole cluster (positive if flat is lower)": {"r²SCAN+rVV10": 2.25, "rev-vdW-DF2": 2.3}, "binding per atom, against lone adatoms": {"r²SCAN+rVV10": 1.01}, "binding of the last atom, against a lone adatom": {"r²SCAN+rVV10": 2.25}, "energy per atom over the bulk metal": {"r²SCAN+rVV10": 1.89, "PBEsol": 1.83, "rev-vdW-DF2": 1.83}, "binding per atom, against free atoms": {"r²SCAN+rVV10": 2.98, "PBEsol": 4.0, "rev-vdW-DF2": 3.55}}, "agreement_on_the_sign": {"heaped less flat, for the whole cluster (positive if flat is lower)": "all 2 methods agree", "binding per atom, against lone adatoms": "all 3 methods agree"}, "changes_of_form": ["In PBEsol the heaped cluster became flat."], "reacted_over_the_lowest_intact_in_r²SCAN+rVV10_eV": -3.09, "structures_in_r²SCAN+rVV10": {"surface_cell_ang": [[13.22, 0.0], [6.61, 11.44]], "flat": {"shape": "planar", "raised_atoms": 0, "distances_between_neighbours_ang": [2.65, 2.65, 2.65], "each_atom's_nearest_in_the_slab_ang": ["Se 2.38, Se 2.38", "Se 2.38, Se 2.38", "Se 2.38, Se 2.38"], "heights_over_the_clean_slab's_highest_atom_but_H_ang": [1.59, 1.59, 1.59], "largest_move_of_a_slab_atom_but_H_ang": 0.26, "bader_charge_e": 2.47, "atoms'_Hirshfeld_moments_muB": [0.0, 0.0, 0.0], "moment_of_the_cell_muB": 0.0, "highest_filled_and_lowest_empty_level_on_the_mesh_from_the_vacuum_eV": [-3.98, -3.28], "binding_within_the_cluster_lifted_off_and_frozen_eV": 3.32, "binding_of_that_frozen_cluster_to_the_slab_eV": 5.62, "distance_to_its_periodic_image_ang": 10.6, "atoms_from_its_middle_ang": ["Ti 0.00 -1.53 0.00", "Ti 1.32 0.76 0.00", "Ti -1.32 0.76 0.00"], "nearest_slab_atoms_ang": ["Se 1.84 -1.06 -1.44", "Se 0.00 2.12 -1.44", "Se -1.84 -1.06 -1.44", "Se 3.27 1.89 -1.57", "Se 0.00 -3.78 -1.57", "Se -3.27 1.89 -1.57", "Mo 1.58 0.91 -3.23", "Mo 0.00 -1.83 -3.23", "Mo -1.58 0.91 -3.23"]}, "heaped": {"shape": "planar", "raised_atoms": 1, "distances_between_neighbours_ang": [2.23, 2.45, 2.79], "each_atom's_nearest_in_the_slab_ang": ["Se 2.48, Se 2.56", "Se 2.38, Se 2.40, Se 2.57", "Se 3.52"], "heights_over_the_clean_slab's_highest_atom_but_H_ang": [1.94, 1.43, 3.21], "largest_move_of_a_slab_atom_but_H_ang": 0.38, "bader_charge_e": 1.66, "atoms'_Hirshfeld_moments_muB": [0.7, 1.0, 1.5], "moment_of_the_cell_muB": 4.0, "highest_filled_and_lowest_empty_level_on_the_mesh_from_the_vacuum_eV": [-3.88, -3.44], "binding_within_the_cluster_lifted_off_and_frozen_eV": 3.69, "binding_of_that_frozen_cluster_to_the_slab_eV": 3.01, "distance_to_its_periodic_image_ang": 10.5, "atoms_from_its_middle_ang": ["Ti -0.51 1.36 -0.25", "Ti 1.07 -0.88 -0.76", "Ti -0.56 -0.48 1.02"], "nearest_slab_atoms_ang": ["Se 1.31 1.18 -1.93", "Se -0.51 -2.07 -2.12", "Se -2.11 0.92 -2.20", "Se 2.95 -1.99 -2.12", "Se -0.42 3.81 -2.20"]}, "reacted": {"shape": "planar", "distances_between_neighbours_ang": [2.46, 2.46], "each_atom's_nearest_in_the_slab_ang": ["Mo 2.59, Se 2.72, Se 2.73, Se 2.73", "Se 2.47, Se 2.51, Se 2.59", "Se 2.47, Se 2.51, Se 2.59"], "heights_over_the_clean_slab's_highest_atom_but_H_ang": [0.31, 1.51, 1.51], "slab_bonds_parted": {"Mo–Se": 3}, "largest_move_of_a_slab_atom_but_H_ang": 3.04, "bader_charge_e": 3.02, "atoms'_Hirshfeld_moments_muB": [0.0, -1.4, 1.4], "moment_of_the_cell_muB": 0.0, "highest_filled_and_lowest_empty_level_on_the_mesh_from_the_vacuum_eV": [-4.41, -3.75], "distance_to_its_periodic_image_ang": 10.3, "atoms_from_its_middle_ang": ["Ti -0.92 -0.53 -0.80", "Ti -0.27 1.52 0.40", "Ti 1.18 -0.99 0.40"], "nearest_slab_atoms_ang": ["Se -0.69 -0.40 1.91", "Se 2.98 -0.16 -1.15", "Se 1.35 2.66 -1.15", "Se -2.02 2.65 -1.12", "Se 1.29 -3.08 -1.12", "Mo -2.08 -1.20 -3.02", "Se -1.98 -3.01 -1.20", "Se -3.60 -0.20 -1.20", "Mo 1.25 -1.14 -2.76", "Mo -0.37 1.65 -2.76"]}}, "lone_adatom": {"binding_against_the_free_atom_eV": {"r²SCAN+rVV10": 1.97}, "in_r²SCAN+rVV10": {"each_atom's_nearest_in_the_slab_ang": ["Se 2.49, Se 2.49, Se 2.54"], "heights_over_the_clean_slab's_highest_atom_but_H_ang": [1.58], "largest_move_of_a_slab_atom_but_H_ang": 0.13, "bader_charge_e": 1.0, "atoms'_Hirshfeld_moments_muB": [2.3], "moment_of_the_cell_muB": 4.0, "highest_filled_and_lowest_empty_level_on_the_mesh_from_the_vacuum_eV": [-3.73, -3.44]}}, "free_atom's_unpaired_electrons": {"r²SCAN+rVV10": 4.0, "PBEsol": 4.0, "rev-vdW-DF2": 3.5, "HSE06+D3(BJ)": 2.0}, "bulk_metal_cohesive_energy_eV": {"r²SCAN+rVV10": 4.87, "PBEsol": 5.82, "rev-vdW-DF2": 5.38}, "clean_slab_in_r²SCAN+rVV10": {"band_edges_from_the_vacuum_on_a_3x3_mesh_through_Gamma_eV": [-5.58, -4.01]}, "other_runs": "Those of the lone adatom, the clean slab and the other references are in this pair's record of two atoms, and each smaller cluster's in its own.", "notes_on_the_results": {"doubts": ["With 3 Ti a reacted structure lies lower in r²SCAN+rVV10, so the intact ones that the energies use are only metastable."]}, "run_times": ["relaxations with a learned potential, and not DFT, 4 runs (51 atoms): 1 to 13 s each on one shared H100.", "search for a cluster's structures on the learned potential PET-MAD-S v1.6.0 (51 atoms): 235 s on 8 vCPUs (AMD EPYC).", "search for a cluster's structures on the learned potential PET-OMat-S v1.0.0 (51 atoms): 315 s on 8 vCPUs (AMD EPYC).", "r²SCAN+rVV10 points of a first look at a cluster, in the DFT code, 8 runs (51 atoms): 148 to 989 s each on 8 vCPUs (AMD EPYC 9755, Intel Xeon).", "r²SCAN+rVV10 points of a first look at a cluster (first steps chosen on PET-MAD-S v1.6.0, corrected to them), in the DFT code, 5 runs (51 atoms): 164 to 261 s each on 8 vCPUs (AMD EPYC, AMD EPYC 9755).", "r²SCAN+rVV10 points of a first look at a cluster (first steps chosen on PET-OMat-S v1.0.0, corrected to them), in the DFT code, 6 runs (51 atoms): 211 to 519 s each on 8 vCPUs (AMD EPYC, AMD EPYC 9755, Intel Xeon).", "r²SCAN+rVV10 points that relax a cluster, in the DFT code (51 atoms): 46 s on 8 vCPUs (AMD EPYC).", "r²SCAN+rVV10 points that relax a cluster (first steps chosen on PET-MAD-S v1.6.0, corrected to them), in the DFT code, 3 runs (51 atoms): 423 to 1,221 s each on 8 vCPUs (AMD EPYC, Intel Xeon).", "r²SCAN+rVV10 points that relax a cluster (first steps chosen on PET-OMat-S v1.0.0, corrected to them), in the DFT code, 2 runs (51 atoms): 304 to 1,171 s each on 8 vCPUs (AMD EPYC).", "r²SCAN+rVV10 points that relax a cluster, with the search for lower states (first steps chosen on PET-MAD-S v1.6.0, corrected to them), in the DFT code, 2 runs (51 atoms): 411 to 1,515 s each on 16 vCPUs (AMD EPYC, Intel Xeon).", "r²SCAN+rVV10 points that relax a cluster, with the search for lower states (first steps chosen on PET-OMat-S v1.0.0, corrected to them), in the DFT code, 2 runs (51 atoms): 2,226 to 6,155 s each on 16 vCPUs (Intel Xeon).", "r²SCAN+rVV10 points that relax a cluster, with the search for lower states, in the DFT code (51 atoms): 1,427 s on 16 vCPUs (Intel Xeon).", "PBEsol points that relax a cluster, with the search for lower states (first steps chosen on PET-MAD-S v1.6.0, corrected to them), in the DFT code, 2 runs (51 atoms): 142 to 733 s each on 16 vCPUs (AMD EPYC, Intel Xeon).", "rev-vdW-DF2 points that relax a cluster, with the search for lower states (first steps chosen on PET-MAD-S v1.6.0, corrected to them), in the DFT code, 2 runs (51 atoms): 172 to 428 s each on 16 vCPUs (AMD EPYC, Intel Xeon).", "r²SCAN+rVV10 single points of a cluster lifted off its slab, with the search for lower states, in the DFT code, 2 runs (3 atoms): 429 to 715 s each on 8 vCPUs (Intel Xeon)."]}